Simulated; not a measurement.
{"material": "amorphous Ge₃₈Te₄₄S₁₈", "family": "chalcogenide glasses", "design": {"Ge": 38, "As": 0, "Sb": 0, "Si": 0, "Ga": 0, "chalcogens": {"Te": 71, "S": 29}}, "nominal_atomic_percent": {"Ge": 38, "Te": 44.02, "S": 17.98}, "method": "One small cell of this glass, which a learned potential quenched from the melt. r²SCAN-D3 in the DFT code relaxed the atoms without spin, in a cell whose volume the potential had set, and HSE06 was run on the result. A gap lies between a cell's highest filled and lowest empty levels at Γ. The gap without tail states leaves about four orbitals per hundred atoms out of each band. The formation energy is from the elements' crystals, with no correction. The quench is many orders of magnitude faster than any real melt's, and the glass has no hydrogen or pores, so a deposited film may be denser or lighter. This composition may crystallise or unmix when it is really melted. In tests r²SCAN-D3 lowered the potential's resting cells by 20 to 75 meV/atom, so the potential's structures are approximate.", "check_against_measurements": "None of these values has been checked against measurements.", "atoms_in_the_cell": {"Ge": 30, "S": 14, "Te": 35}, "shows_crystalline_order": false, "formation_energy_ev_per_atom": -0.03, "r2scan_gap_ev": 0.641, "r2scan_gap_without_tail_states_ev": 1.073, "hse06_gap_ev": 0.952, "hse06_gap_without_tail_states_ev": 1.435, "relaxation": {"converged": true, "steps": 12, "energy_change_ev": -2.335, "largest_force_left_ev_per_angstrom": 0.051}, "structure_from_the_learned_potential": {"cubic_cell_side_angstrom": 13.529, "positions_angstrom": {"Ge": [[5.329, 13.255, 11.251], [3.734, 3.419, 2.668], [10.563, 11.053, 13.524], [3.669, 8.988, 9.334], [11.457, 12.431, 6.012], [7.191, 13.038, 9.159], [2.354, 10.851, 12.946], [4.677, 10.826, 7.989], [6.6, 10.937, 12.173], [8.312, 12.37, 2.189], [11.338, 6.94, 10.061], [4.63, 5.45, 10.61], [12.433, 12.044, 2.818], [2.859, 3.755, 12.877], [3.635, 6.851, 4.951], [5.524, 8.826, 2.499], [5.03, 1.001, 1.131], [0.287, 1.35, 6.877], [12.127, 10.177, 11.811], [1.554, 9.403, 3.629], [11.417, 9.955, 3.609], [8.126, 0.645, 6.024], [6.633, 7.558, 12.723], [4.161, 10.811, 5.485], [11.136, 4.756, 6.866], [7.658, 3.862, 6.529], [1.724, 11.286, 10.512], [8.279, 1.367, 12.688], [2.995, 3.728, 6.632], [9.096, 5.942, 9.593]], "S": [[6.868, 10.871, 8.455], [3.822, 1.222, 3.072], [2.247, 9.455, 5.761], [8.095, 9.099, 12.091], [8.724, 2.49, 4.957], [0.049, 12.629, 6.683], [1.468, 9.408, 9.26], [10.8, 10.3, 5.747], [2.38, 1.54, 6.149], [6.436, 1.83, 11.477], [11.329, 0.043, 4.088], [11.787, 12.768, 0.808], [3.289, 6.002, 12.315], [4.882, 3.501, 0.696]], "Te": [[4.347, 9.124, 11.958], [4.248, 6.689, 8.307], [7.772, 1.588, 1.735], [8.238, 7.496, 7.689], [3.929, 2.956, 10.125], [9.891, 13.463, 7.855], [9.236, 6.106, 5.502], [1.287, 5.281, 5.231], [9.618, 3.52, 8.697], [5.994, 1.243, 7.388], [3.1, 0.191, 12.811], [1.51, 11.875, 2.759], [12.942, 7.893, 3.572], [1.532, 4.228, 9.145], [0.078, 1.951, 1.175], [9.503, 9.485, 1.919], [12.368, 2.997, 5.341], [7.194, 5.313, 11.408], [6.931, 6.804, 1.653], [3.426, 12.884, 9.12], [5.185, 4.58, 4.541], [13.504, 1.946, 9.405], [12.448, 6.196, 12.277], [12.966, 12.443, 10.792], [5.986, 8.804, 5.095], [3.101, 7.752, 2.212], [5.897, 11.291, 1.288], [0.375, 8.612, 12.883], [9.025, 12.504, 11.83], [11.079, 3.066, 1.374], [12.824, 6.454, 7.934], [10.307, 2.99, 12.25], [10.946, 9.458, 9.651], [1.363, 4.367, 1.843], [7.315, 12.162, 4.648]]}}, "structure_relaxed_by_dft": {"cubic_cell_side_angstrom": 13.529, "positions_angstrom": {"Ge": [[5.481, 13.246, 11.136], [4.013, 3.334, 2.628], [10.725, 11.086, 13.471], [3.514, 9.195, 9.151], [11.514, 12.459, 5.873], [7.192, 13.027, 9.23], [2.111, 11.137, 12.565], [4.537, 10.945, 7.747], [6.236, 10.943, 12.315], [8.28, 12.328, 2.224], [11.152, 6.816, 10.236], [4.615, 5.397, 10.587], [12.627, 11.997, 2.723], [2.872, 3.636, 12.832], [3.431, 7.095, 5.204], [5.795, 8.671, 2.631], [5.294, 0.918, 1.045], [0.278, 1.526, 6.662], [12.008, 10.205, 11.598], [1.632, 9.423, 3.566], [11.567, 9.95, 3.479], [8.122, 0.56, 5.986], [6.35, 7.612, 12.968], [4.281, 10.812, 5.234], [11.068, 4.535, 7.021], [7.173, 3.664, 6.71], [1.52, 11.421, 10.16], [8.547, 1.332, 13.043], [3.019, 3.976, 6.639], [8.949, 5.827, 9.699]], "S": [[6.652, 10.908, 8.528], [3.962, 1.168, 2.974], [2.318, 9.379, 5.689], [7.775, 9.267, 12.135], [8.415, 2.573, 5.09], [0.101, 12.804, 6.473], [1.297, 9.423, 9.086], [11.254, 10.23, 5.686], [2.315, 1.86, 5.929], [6.692, 1.662, 11.812], [11.26, 13.397, 3.854], [12.182, 12.648, 0.665], [3.35, 5.914, 12.321], [5.008, 3.307, 0.562]], "Te": [[4.016, 9.396, 11.789], [4.316, 6.84, 8.389], [7.96, 1.692, 2.017], [8.46, 7.489, 7.705], [4.006, 2.957, 9.945], [10.024, 13.476, 7.74], [9.252, 5.873, 5.629], [1.165, 5.596, 5.469], [9.443, 3.41, 8.798], [5.965, 1.085, 7.334], [3.213, 0.085, 12.515], [1.685, 11.957, 2.931], [13.078, 7.907, 3.28], [1.461, 4.26, 9.286], [0.386, 1.921, 1.592], [9.629, 9.545, 1.778], [11.975, 2.84, 5.304], [7.101, 5.336, 11.585], [7.333, 6.774, 1.826], [3.07, 12.917, 8.667], [5.095, 4.634, 4.55], [13.411, 2.05, 9.202], [11.897, 6.585, 12.707], [12.7, 12.478, 10.488], [6.174, 8.825, 5.148], [3.269, 7.711, 2.351], [5.719, 11.166, 1.495], [0.232, 8.707, 12.795], [9.024, 12.48, 12.098], [11.329, 2.885, 1.626], [12.777, 6.243, 8.096], [10.529, 2.99, 12.504], [10.675, 9.305, 9.618], [1.674, 4.371, 1.931], [7.641, 11.881, 4.784]]}}, "run_times": ["a learned potential's quench at 0.5 K/ps in LAMMPS, 4 melts to a run, 4 runs (400 atoms): 4,621 to 7,489 s each on 4 vCPUs (AMD EPYC, Intel Xeon).", "a learned potential's quench of 6 small cells in LAMMPS (79 atoms): 205 s on 4 vCPUs (AMD EPYC).", "r²SCAN-D3 relaxation, 6 runs (79 to 82 atoms): 71 to 579 s each on 16 vCPUs (AMD EPYC, Intel Xeon).", "r²SCAN-D3 single point, 6 runs (79 to 82 atoms): 11 to 15 s each on 16 vCPUs (AMD EPYC, Intel Xeon).", "HSE06 single point, 6 runs (79 to 82 atoms): 32 to 46 s each on 16 vCPUs (AMD EPYC)."]}